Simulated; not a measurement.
{"reaction": "Pt(acac)2 + AlH(CH3)2 → PtH(acac) + Al(acac)(CH3)2", "what": "Exchange of ligands in the gas: acac on Pt changes places with H on the Al of AlH(CH3)2.", "abbreviations": {"acac": "acetylacetonate, C5H7O2"}, "about": "One reaction of two uncharged molecules in the gas. The first is a precursor for atomic layer or chemical vapour deposition, a fragment of one or the product of its earlier exchanges, and the other a co-reactant, etchant, by-product or radical that it may meet. Such reactions run where doses overlap, and are only analogues of those on a surface. The reaction was listed by rule, so the same pair may react faster in another way, and its molecules may never have been made. Each is taken as a monomer, though some, such as BH3 and many of Al's, dimerise. Formulas show which atoms are joined, and no multiple bonds.", "method": {"program": "PySCF 2.15.1, in Gaussian basis sets with density fitting. Elements beyond Kr have scalar-relativistic core potentials, and lighter ones no relativity.", "search": "The learned potential OrbMol-v2 searched each molecule's shapes, conformers and spins. It sought the path from random guesses with the bonds half made, and by drawing the free molecules together, and followed each saddle down on both sides. Isomers of one complex are taken to interconvert freely.", "structures": "The lowest few forms of each molecule and the lowest path's saddles were relaxed in ωB97X-D3(BJ), in def2-TZVP with def2-SVP on C and H. So were that path's intermediates, and the reactants' complex and the deepest one where the potential binds them by over 34 kJ/mol, in one whole spin. That functional also gave the harmonic vibrations (by finite differences), the dipoles, the Mayer bond orders and the Hirshfeld charges, whose free atoms are spherical, spin-restricted Hartree–Fock ones.", "energies": "Single points on those structures in def2-TZVPD, with no counterpoise correction. ωB97M-V is the main method, and each molecule has the spin that is lowest in it. Open shells are unrestricted, and so is a singlet saddle, pair's complex or molecule with a partly filled d shell, where ωB97X-D3(BJ) finds that lower. Those states were tested for stability only in that functional, from which the others start. The d⁰ molecules of Cr, Ru and Os were tested too, unless a doubt says otherwise, but are taken as open shells only where all four functionals prefer that by 8 kJ/mol or more, since exact exchange favours it. Other singlet molecules are restricted and untested. r²SCAN has no exact exchange, and usually puts barriers too low. Spin–orbit coupling is left out, but for the levels of free O, OH and halogen atoms, which are from separate first-order PBE0 runs in our DFT code.", "thermal_terms": "Ideal gases at 1 bar, of rigid rotors with unscaled harmonic vibrations, each in one conformer. The entropy of modes under about 100 cm⁻¹ is damped by Grimme's formula. All the methods share these terms.", "rates": "Transition-state theory from the free reactants over each saddle, with Eckart's tunnelling. That is in series with their meeting, as hard spheres 5 Å across, and with the products' parting, by detailed balance with such a meeting (or for a single product, with its falling apart at kT/h). They're forward rates, in the limit of high pressure, with any complex in a steady state. An error of 10 kJ/mol changes one eightfold at 300 °C. The shared entropies' error can be tenfold too, and isn't in the spread."}, "known_errors": ["Against measurements on small molecules, ωB97M-V missed three of our five marks. Its reaction enthalpies are off by 7 kJ/mol on average (8%) in 27 cases with no transition metal, which passed, and by 20 (24%) in 14 with one, which missed. Its 16 rates of abstraction are off threefold on average, which passed. Its 12 other rates are off twentyfold, and their changes between like cases by 106%, which missed. The worst are its only two of transition metals: Ti(NMe2)4 with NH3 is ten million times too slow, for no known reason, and Fe(CO)4 with H2, which changes spin, 20,000 times too fast. Its 20 activation energies are off by 7 kJ/mol (42%), which missed. In that order CCSD(T), which lacks that Ti case, is off by 6%, 16%, elevenfold, eightfold and 21%. Four more cases have no calculated rate. Nearly all the rates are of silanes and germanes, and none is of Mo, W, Ru, Rh or Ir, nor of an exchange between centres, a silylation, an addition to an oxo or a transfer of O.", "In 47 random cases with a rate, most of them small, a separate search from other random starts gave one over ten times higher in 1 (2%), by 300,000 times, and over ten times lower in 2.", "DFT refines only the potential's lowest saddle for a stage, unless that fails. "], "molecules": {"Pt(acac)2": {"spin": "singlet", "reacting_bonds": ["Pt–O 1.99 Å, order 0.60; summed over that group's 2 donor atoms, 1.21"], "charges_e": ["Pt +0.34"], "dipole_D": 0.0, "symmetry_number": 4}, "AlH(CH3)2": {"spin": "singlet", "reacting_bonds": ["Al–H 1.59 Å, order 0.94"], "charges_e": ["Al +0.55"], "dipole_D": 0.75, "symmetry_number": 2}, "PtH(acac)": {"spin": "singlet", "reacting_bonds": ["Pt–H 1.54 Å, order 0.98"], "charges_e": ["Pt +0.15"], "dipole_D": 2.88, "symmetry_number": 1}, "Al(acac)(CH3)2": {"spin": "singlet", "reacting_bonds": ["Al–O 1.85 Å, order 0.67; summed over that group's 2 donor atoms, 1.34"], "charges_e": ["Al +0.50"], "dipole_D": 4.59, "symmetry_number": 2}}, "reaction_enthalpy_at_298_K_kJ_mol": {"ωB97M-V": -102.6, "PW6B95-D3(BJ)": -98.5, "PBE0-D3(BJ)": -93.5, "r²SCAN-D4": -83.2, "range": "19.4 kJ/mol, 21% of their mean size", "signs": "agree"}, "of_which_zero_point_kJ_mol": -0.4, "reaction_entropy_at_298_K_J_mol_K": 42.8, "ωB97M-V_reaction_free_energy_at_1_bar_kJ_mol": {"100 °C": -118.8, "200 °C": -123.5, "300 °C": -128.3, "400 °C": -133.1}, "paths": [{"whole_spin": "singlet", "tries": 280, "path": "The lowest found. A lower one may exist.", "stages": [{"saddle_between": "the reactants' complex and the products' complex, by descents in DFT", "imaginary_mode_cm-1": "271i", "enthalpy_over_the_free_reactants_at_298_K_kJ_mol": {"ωB97M-V": -22.9, "PW6B95-D3(BJ)": -20.4, "PBE0-D3(BJ)": -19.6, "r²SCAN-D4": -22.4, "range": "3.3 kJ/mol, 15% of their mean size", "signs": "agree"}, "of_which_zero_point_kJ_mol": 2.7, "entropy_at_298_K_J_mol_K": -171.2, "parting": ["Pt–O 2.01 Å, order 0.54; summed over that group's 2 donor atoms, 0.75", "Al–H 1.65 Å, order 0.75"], "forming": ["Pt–H 2.08 Å, order 0.20", "Al–O 1.91 Å, order 0.49"], "charge_on_the_first_reactants_atoms_e": 0.27, "structure_Å": "Pt 0.00 0.00 0.00; C 1.64 -0.24 3.95; H 1.32 -1.01 4.67; H 2.73 -0.15 4.03; H 1.17 0.72 4.20; C 1.28 -0.65 2.54; O 0.74 0.25 1.85; C 1.60 -1.99 2.15; H 1.95 -2.64 2.95; C 1.61 -2.52 0.88; C 2.07 -3.93 0.63; H 2.95 -3.90 -0.03; H 2.32 -4.45 1.56; H 1.27 -4.47 0.10; O 1.27 -1.87 -0.21; C -3.55 2.30 0.56; H -3.93 1.80 1.46; H -4.39 2.54 -0.11; H -3.06 3.24 0.88; C -2.52 1.42 -0.11; O -1.54 1.12 0.63; C -2.72 1.01 -1.44; H -3.62 1.36 -1.94; C -1.86 0.19 -2.19; C -2.22 -0.19 -3.60; H -2.29 -1.28 -3.68; H -1.42 0.14 -4.28; H -3.18 0.25 -3.92; O -0.76 -0.31 -1.80; Al 2.49 -0.87 -1.30; C 4.22 -1.03 -0.38; H 4.96 -0.34 -0.84; H 4.66 -2.04 -0.44; H 4.16 -0.76 0.69; C 2.28 -1.53 -3.14; H 2.61 -2.58 -3.24; H 1.23 -1.48 -3.46; H 2.88 -0.93 -3.86; H 1.75 0.57 -0.97"}], "lowest_complexes_found": [{"what": "the products' complex", "enthalpy_over_the_free_reactants_at_298_K_kJ_mol": {"ωB97M-V": -278.2, "PW6B95-D3(BJ)": -271.3, "PBE0-D3(BJ)": -276.8, "r²SCAN-D4": -280.7, "range": "9.4 kJ/mol, 3% of their mean size", "signs": "agree"}, "entropy_at_298_K_J_mol_K": -165.1, "parting": ["Pt–O 3.30 Å, order 0.03; summed over that group's 2 donor atoms, 0.05", "Al–H 3.19 Å, order 0.00"], "forming": ["Pt–H 1.55 Å, order 0.98", "Al–O 1.85 Å, order 0.67; summed over that group's 2 donor atoms, 1.29"], "charge_on_the_first_reactants_atoms_e": 0.0}, {"what": "the reactants' complex", "enthalpy_over_the_free_reactants_at_298_K_kJ_mol": {"ωB97M-V": -74.5, "PBE0-D3(BJ)": -68.4, "r²SCAN-D4": -69.2, "range": "6.1 kJ/mol, 9% of their mean size", "signs": "agree"}, "entropy_at_298_K_J_mol_K": -174.9, "parting": ["Pt–O 2.00 Å, order 0.56; summed over that group's 2 donor atoms, 1.02", "Al–H 1.62 Å, order 0.92"], "forming": ["Pt–H 4.38 Å, order 0.00", "Al–O 2.03 Å, order 0.35"], "charge_on_the_first_reactants_atoms_e": 0.36}]}], "rates": {"°C": [100, 200, 300, 400], "log10_rate_constant_cm3_per_molecule_and_s": {"ωB97M-V": [-12.2, -12.8, -13.1, -13.3], "PW6B95-D3(BJ)": [-12.6, -13.0, -13.3, -13.5], "PBE0-D3(BJ)": [-12.7, -13.1, -13.4, -13.6], "r²SCAN-D4": [-12.3, -12.8, -13.1, -13.3], "range": [0.5, 0.3, 0.3, 0.3]}, "ωB97M-V_log10_chance_per_collision": [-2.7, -3.3, -3.7, -3.9], "ωB97M-V_limited_at_300_°C_by": "a saddle", "ωB97M-V_tunnelling_factor_at_the_highest_saddle": [1.0, 1.0, 1.0, 1.0]}, "doubts": ["Some of these results are doubtful; see the notes after them."], "notes_on_the_results": {"doubts": ["A complex didn't converge in PW6B95-D3(BJ).", "Its highest saddle lies below the free reactants in electronic energy, where transition-state theory overstates the rate. No barrier was sought on the way into the complex before it.", "At 100 °C and 1 bar a complex's free energy in ωB97M-V is 97 kJ/mol under both the free reactants' and the products'. So once collisions have cooled it the pair can be held there, and the products may come far more slowly than this rate, which counts only free reactants."]}, "run_times": ["search over shapes, conformers and spins, with the learned potential OrbMol-v2 (29 atoms): 145 s on 16 vCPUs (AMD EPYC).", "ωB97X-D3(BJ) relaxations and vibrations, and single points in four functionals, in PySCF (29 atoms): 3,255 s on 16 vCPUs (AMD EPYC).", "search over shapes, conformers and spins, with the learned potential OrbMol-v2, 3 runs (10 to 23 atoms): 15 to 78 s each on 4 vCPUs (AMD EPYC).", "ωB97X-D3(BJ) relaxations and vibrations, and single points in four functionals, in PySCF (10 atoms): 106 s on 4 vCPUs (AMD EPYC).", "ωB97X-D3(BJ) relaxations and vibrations, and single points in four functionals, in PySCF, 2 runs (16 to 23 atoms): 1,470 to 1,598 s each on 8 vCPUs (AMD EPYC).", "search for a reaction's path, with the learned potential OrbMol-v2, 2 runs (39 atoms): 2,016 to 3,753 s each on 16 vCPUs (AMD EPYC, Intel Xeon).", "ωB97X-D3(BJ) saddle search and vibrations, and single points in four functionals, in PySCF, 2 runs (39 atoms): 8,735 to 13,674 s each on 32 vCPUs (AMD EPYC, Intel Xeon).", "ωB97X-D3(BJ) relaxation of a complex, its vibrations, and single points in four functionals, in PySCF, 3 runs (39 atoms): 7,827 to 23,513 s each on 32 vCPUs (AMD EPYC, Intel Xeon)."]}